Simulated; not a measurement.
{"what": "One Xe atom of 25 eV hits Si(100)-(2×1), with one F on each dimer atom, along the normal, as an ion from a plasma would", "aimed_at": "a point 0.1 Å from the highest Si atom", "series": "Other records change one of the energy, the projectile, the angle, the aim and the surface.", "method": "Born–Oppenheimer dynamics on r²SCAN forces from plane-wave PAW DFT in VASP, at a cutoff of 400 eV, with the PAW files Si_GW, H_GW, F_GW_new and Xe_GW, the Γ point, Gaussian smearing of 0.08 eV and no dipole correction. Our script moved the atoms by velocity Verlet, with a varying time step. The slab was relaxed in r²SCAN, to forces of 0.02 eV/Å, and starts at rest, with no thermal or zero-point motion. The Xe arrives as a neutral atom with 25 eV far from the surface, and stands for an ion that has been neutralised on its way in. The atoms at the slab's back are on weak springs, with friction and a mass of at least 16 daltons, so that they take up the shock as a deep solid would. Atoms over 6.1 Å to the side of the first contact have a weaker friction, which takes up what would have spread sideways, unless the projectile has touched them or they're off their sites. Spin-polarised states are tried as atoms come loose. They're also tried every 70 steps while a bond is broken. If a trial's state is lower, and the atom or group that gains the moment is loose, that gets the difference back as motion, having been pulled back by too high a state. Otherwise the difference is lost. Whatever comes clear of the slab is taken out of the cell, and its energy is corrected for the rest of its way by calculating it and the slab apart. The run ends 60 fs after the last atom had 1 eV or was on its way out, or at a limit of time or steps. It goes on for up to 510 fs after the hardest collision while a halogen, or a projectile heavier than He, is driven in and most of the energy is potential, since it may then rebound. If a bond has changed, an atom other than H is over 2 Å from its place, or the slab has gained or lost an atom, it's then relaxed with its back held, which is a sudden quench. Any fall to another spin state that VASP made by itself, between trials, counts in the total's error.", "surface": "The slab was cut from the bulk crystal, with 7 atomic layers and an H-capped back. The lowest 2 layers and their H are held. For this impact it was repeated sideways, to 2 times the area and thickened by 2.7 Å of its crystal. The cell is Si₁₄₄F₁₆H₃₂, over 236 Å², and 13.2 Å thick. Here only 64 atoms count as its back, and the rest are free.", "known_errors": "This is one trajectory, and no yield or mean. The first collision changes smoothly with the aim and the energy, but what leaves and what damage stays can change wholly with a shift of a few tenths of an Å, as a real surface's vibrations would bring. The surface is undamaged, where one under a plasma is soon disordered. The electrons stay in their ground state, so an ion's neutralisation energy and any heating of the electrons are left out. Along the part of its path that lies no more than 1 Å outside the slab, Lindhard and Scharff's formula puts the projectile's loss to them at 0.9 eV (3% of its energy), which is only a rough guide for so slow an atom. The usual cells' sizes and frictions were tested with the learned potential NEP89 and a ZBL repulsion, on 780 impacts of Ar at 25 to 75 eV on 13 surfaces, against cells of about 800 to 1,500 atoms, which for the amorphous ones were wider but no deeper. The projectile's fate was the same in 97%, and the energy that it kept differed by a mean 0.4% of the impact's. Where either cell lost an atom off its top, both lost as many in about 70%. The counts of broken bonds differed by 28% of their mean. This sort of impact hasn't been checked against measurements.", "depths": "Depths count down from the host's top, which is the highest atom of its own elements in the slab at rest, outside any loose molecule, and are negative above that. Bonds are judged by distance.", "first_atoms_near_the_line_of_flight_in_r²SCAN": [{"atom": "F", "depth_Å": -1.51, "off_the_line_by_Å": 0.59, "bonded_to": "1 Si", "its_shortest_bond_Å": 1.61, "Bader_charge_e": -0.84}, {"atom": "Si", "depth_Å": 0.0, "off_the_line_by_Å": 0.1, "bonded_to": "3 Si and 1 F", "its_shortest_bond_Å": 1.61, "Bader_charge_e": 0.87}, {"atom": "Si", "depth_Å": 1.2, "off_the_line_by_Å": 1.95, "bonded_to": "4 Si", "its_shortest_bond_Å": 2.35}, {"atom": "Si", "depth_Å": 4.0, "off_the_line_by_Å": 1.18, "bonded_to": "4 Si", "its_shortest_bond_Å": 2.34}], "outcome_in_r²SCAN": "The Xe is reflected, and keeps 2.38 eV (9.5% of its energy). Nothing else leaves within 548 fs. Once relaxed, atoms of the slab that have moved by over 1 Å: 4 Si and 2 F (the deepest began 4.0 Å beneath the host's top). The furthest move is 7.63 Å. Bonds between its remaining atoms that are broken: 4 Si–Si and 1 Si–F. New ones: 3 Si–Si and 1 Si–F (1.64 to 2.66 Å).", "the_trajectory_in_r²SCAN": {"fs": 548, "steps": 213, "the_projectile's_greatest_depth_Å": 0.42, "its_closest_approaches_Å": {"F": 1.98, "Si": 2.25}, "falls_to_a_lower_electronic_state": ["0.09 eV at 123 fs", "0.14 eV at 548 fs"], "what_came_clear": [{"what": "Xe", "through": "the top", "clear_after_fs": 449, "kinetic_energy_far_away_eV": 2.38, "degrees_from_the_normal": 4, "turned_by_degrees": 176, "cost_of_the_rest_of_its_way_when_taken_out_eV": 0.08}], "greatest_kinetic_energy_of_one_of_the_slab's_atoms_eV": {"Si": {"in_the_trajectory": 3.08, "from_a_head-on_collision_of_two_free_atoms": 14.52}, "F": {"in_the_trajectory": 8.25, "from_a_head-on_collision_of_two_free_atoms": 11.04}}, "where_the_energy_is_at_the_end_eV": {"the_motion_of_all_that_left": 2.38, "the_motion_of_all_that_stayed": 3.84, "potential_energy": 11.93, "taken_up_by_friction": 6.75, "lost_in_changes_of_electronic_state": 0.22, "lost_by_the_total's_error": -0.13}, "some_steps": {"columns": ["fs", "the projectile's depth, Å", "its kinetic energy, eV", "its nearest atom, Å", "the slab's kinetic energy, eV", "the potential energy, eV"], "rows": [[1.3, -5.09, 25.01, "F 3.62", 0.0, -0.01], [11.6, -4.47, 24.92, "F 3.01", 0.0, 0.07], [22.4, -3.82, 24.03, "F 2.41", 0.05, 0.91], [33.6, -3.17, 19.62, "F 2.00", 1.46, 3.92], [36.1, -3.05, 18.24, "F 1.98", 2.43, 4.33], [46.2, -2.56, 13.99, "F 2.23", 8.03, 2.95], [60.7, -1.93, 12.06, "Si 2.58", 9.02, 3.9], [76.7, -1.31, 8.87, "Si 2.28", 9.07, 6.99], [131.9, -0.06, 1.3, "Si 2.83", 7.21, 16.09], [257.3, 0.32, 0.18, "Si 2.85", 6.19, 16.02], [374.3, -1.32, 2.38, "F 3.53", 4.1, 14.5], [440.3, -2.57, 2.47, "F 3.86", 5.07, 12.52], [482.3, null, null, null, 5.03, 11.96], [524.3, null, null, null, 4.36, 11.87]]}}, "the_hardest_collision": {"about": "The step with the greatest force on the projectile, before anything had left. Its potential energy counts from the slab at rest and the projectile far away, and is a single point in each method on r²SCAN's structures. ", "fs": 36.1, "depth_Å": -3.05, "nearest_atom": "F", "distance_Å": 1.98, "r²SCAN_force_eV_per_Å": 12.1, "the_projectile's_kinetic_energy_eV": 18.24, "potential_energy_eV": {"r²SCAN": 4.33, "r²SCAN+rVV10": 4.18, "PBEsol": 4.02, "RPBE": 4.68}, "the_methods'_spread": "0.66 eV, which is 3% of the impact's energy"}, "afterwards": {"about": "The slab was relaxed in r²SCAN to forces of 0.07 eV/Å, which can leave a few tenths of an eV of strain. The lasting energy is that of this slab, and of each atom or group that was taken out, relaxed and at rest, over the untouched slab's and the free projectile's. The other methods' are single points on r²SCAN's structures. One k-point couples the damage to its periodic images, so each method's value includes +0.43 eV, by which a shifted 2×2 mesh changes r²SCAN's on the same structures.", "lasting_energy_eV (negative is downhill)": {"r²SCAN": 6.74, "r²SCAN+rVV10": 6.67, "PBEsol": 5.84, "RPBE": 6.14}, "methods_on_its_sign": "they agree", "starting_places_with_no_like_atom_within_1_Å": "4 Si and 2 F", "the_furthest_moves_of_over_1_Å": ["F from -0.48 0.35 1.51 to -3.95 3.83 -4.33", "Si from 3.48 -3.61 -3.85 to 3.77 -3.89 -2.13", "Si from -4.67 4.54 -4.00 to -5.63 5.52 -3.28", "Si from -0.09 -0.03 0.00 to -1.16 1.03 -0.03", "Si from 1.62 -1.74 0.00 to 2.65 -2.78 -0.27", "F from 1.99 -2.12 1.52 to 2.96 -3.08 1.28"]}, "starting_structure": {"about": "36 atoms at and beneath the first contact, relaxed in r²SCAN. All places are in Cartesian Å, with x and y from the aim, and z from the host's top. The line of flight crosses x = y = 0 at z = 0.00.", "cell": [[10.872, 10.872, 0.0], [-10.872, 10.872, 0.0], [0.0, 0.0, 27.2]], "r²SCAN_gap_on_these_k-points_eV": 1.16, "atoms": ["F 1.99 -2.12 1.52", "F 4.71 0.59 1.52", "F -3.45 3.31 1.52", "F -0.73 -4.84 1.52", "F -0.48 0.35 1.51", "F 2.24 3.06 1.51", "F -3.20 -2.37 1.51", "Si -0.09 -0.03 0.00", "Si 1.62 -1.74 0.00", "Si 2.62 2.68 0.00", "Si -2.81 -2.75 0.00", "Si 4.33 0.97 0.00", "Si -1.10 -4.46 0.00", "Si -3.82 3.69 0.00", "Si 3.42 -0.83 -1.19", "Si -2.01 4.60 -1.19", "Si -4.73 1.88 -1.19", "Si 0.82 1.77 -1.20", "Si -1.90 -0.95 -1.20", "Si 0.71 -3.55 -1.20", "Si 3.54 4.49 -1.20", "Si -4.62 -3.66 -1.20", "Si -0.60 3.19 -2.46", "Si -3.31 0.47 -2.46", "Si 4.84 -2.25 -2.46", "Si 2.12 -4.97 -2.46", "Si 2.12 0.47 -2.67", "Si -0.59 -2.25 -2.67", "Si -1.95 1.83 -3.85", "Si 0.77 4.54 -3.85", "Si -4.67 -0.89 -3.85", "Si 0.77 -0.89 -4.00", "Si 3.48 1.83 -4.00", "Si -1.95 -3.61 -4.00", "Si -0.62 0.49 -5.28", "Si 2.15 -2.28 -5.28"]}, "run_times": ["r²SCAN relaxation in VASP (192 atoms): 1,748 s on 32 vCPUs (AMD EPYC).", "single points of a free atom or molecule in VASP, in several spin states (r²SCAN) (1 atoms): 139 s on 16 vCPUs (AMD EPYC).", "a leg of a r²SCAN trajectory in VASP, 6 runs (193 atoms): 6,020 to 7,537 s each on 32 vCPUs (AMD EPYC, Intel Xeon).", "single points in VASP (r²SCAN, r²SCAN+rVV10, PBEsol, RPBE), 3 runs (192 to 193 atoms): 346 to 603 s each on 32 vCPUs (AMD EPYC, Intel Xeon).", "single points of a free atom or molecule in VASP, in several spin states (r²SCAN, r²SCAN+rVV10, PBEsol, RPBE) (1 atoms): 111 s on 16 vCPUs (AMD EPYC).", "r²SCAN relaxation in VASP, after an impact (192 atoms): 6,402 s on 32 vCPUs (AMD EPYC).", "single point in VASP (r²SCAN), 2 runs (192 atoms): 553 to 1,005 s each on 32 vCPUs (AMD EPYC).", "r²SCAN single point in VASP, with Bader's charges by critic2 (192 atoms): 302 s on 32 vCPUs (Intel Xeon)."]}